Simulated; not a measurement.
{"material": "amorphous Sb₂₄Ge₁₆Se₆₀", "family": "chalcogenide glasses", "design": {"Ge": 16, "As": 0, "Sb": 24, "Si": 0, "Ga": 0, "chalcogens": {"Se": 100}}, "nominal_atomic_percent": {"Sb": 24, "Ge": 16, "Se": 60.0}, "method": "One small cell of this glass, which a learned potential quenched from the melt. r²SCAN-D3 in the DFT code relaxed the atoms without spin, in a cell whose volume the potential had set, and HSE06 was run on the result. A gap lies between a cell's highest filled and lowest empty levels at Γ. The gap without tail states leaves about four orbitals per hundred atoms out of each band. The formation energy is from the elements' crystals, with no correction. The quench is many orders of magnitude faster than any real melt's, and the glass has no hydrogen or pores, so a deposited film may be denser or lighter. This composition may crystallise or unmix when it is really melted. In tests r²SCAN-D3 lowered the potential's resting cells by 20 to 75 meV/atom, so the potential's structures are approximate.", "check_against_measurements": "None of these values has been checked against measurements.", "atoms_in_the_cell": {"Ge": 13, "Sb": 20, "Se": 49}, "shows_crystalline_order": false, "formation_energy_ev_per_atom": -0.175, "r2scan_gap_ev": 1.021, "r2scan_gap_without_tail_states_ev": 1.522, "hse06_gap_ev": 1.394, "hse06_gap_without_tail_states_ev": 1.946, "relaxation": {"converged": true, "steps": 21, "energy_change_ev": -4.744, "largest_force_left_ev_per_angstrom": 0.049}, "structure_from_the_learned_potential": {"cubic_cell_side_angstrom": 13.626, "positions_angstrom": {"Ge": [[5.457, 8.897, 13.252], [4.182, 1.072, 2.913], [11.128, 8.292, 2.997], [5.098, 3.259, 10.173], [1.549, 2.726, 10.888], [2.787, 9.53, 10.79], [5.676, 11.701, 6.659], [8.423, 6.029, 4.336], [12.631, 0.551, 8.493], [10.14, 8.296, 0.008], [3.711, 6.139, 11.745], [9.298, 1.473, 11.852], [6.44, 12.473, 1.151]], "Sb": [[0.818, 5.721, 8.004], [4.997, 7.958, 4.375], [0.872, 9.522, 0.312], [8.155, 8.292, 10.961], [9.706, 12.138, 0.892], [5.926, 2.08, 7.121], [0.74, 1.328, 4.646], [12.148, 10.74, 9.16], [11.106, 7.091, 7.109], [8.581, 12.616, 8.654], [9.899, 3.398, 8.647], [11.791, 12.105, 4.994], [1.76, 8.938, 5.968], [4.587, 12.582, 9.967], [7.06, 6.282, 7.448], [0.634, 12.93, 11.651], [3.285, 11.294, 2.301], [12.886, 4.479, 2.626], [9.638, 2.624, 1.598], [5.087, 4.562, 2.56]], "Se": [[11.781, 13.153, 10.528], [8.103, 13.183, 2.679], [4.218, 8.534, 6.779], [8.091, 4.354, 5.994], [0.122, 12.757, 3.417], [8.865, 6.53, 12.728], [0.649, 8.767, 11.472], [4.194, 0.081, 7.584], [2.524, 8.884, 3.441], [10.949, 0.767, 0.227], [7.68, 13.109, 6.254], [3.689, 1.805, 11.401], [5.722, 10.282, 1.96], [10.898, 3.241, 10.997], [12.08, 2.444, 3.96], [1.013, 6.498, 5.55], [12.982, 7.787, 8.764], [4.53, 5.453, 4.921], [7.701, 12.202, 12.794], [2.594, 11.12, 9.066], [7.417, 5.733, 2.228], [7.861, 2.804, 13.356], [12.024, 4.629, 7.344], [9.95, 10.538, 7.795], [4.281, 4.002, 8.097], [13.228, 11.774, 0.099], [11.373, 4.251, 0.556], [9.094, 9.13, 2.027], [6.479, 10.925, 9.106], [4.097, 7.714, 9.986], [3.886, 10.736, 12.531], [3.684, 7.214, 0.254], [0.786, 2.144, 8.663], [5.775, 4.941, 11.69], [6.108, 2.333, 3.487], [2.22, 2.42, 2.758], [3.897, 12.806, 4.348], [12.268, 9.521, 4.691], [10.676, 1.226, 7.328], [9.191, 6.659, 9.039], [4.542, 0.203, 0.696], [12.366, 7.838, 0.909], [1.542, 5.097, 11.315], [10.279, 9.665, 11.678], [0.334, 1.693, 12.617], [13.429, 12.235, 7.195], [10.84, 6.049, 3.886], [7.874, 8.004, 5.571], [7.001, 1.924, 9.541]]}}, "structure_relaxed_by_dft": {"cubic_cell_side_angstrom": 13.626, "positions_angstrom": {"Ge": [[5.789, 9.05, 13.407], [4.194, 0.94, 3.101], [11.124, 8.082, 2.681], [5.002, 3.16, 10.243], [1.484, 2.859, 11.39], [3.196, 9.54, 10.642], [6.087, 11.994, 6.406], [8.31, 6.543, 4.202], [13.624, 0.973, 8.499], [9.957, 8.081, 13.395], [3.799, 6.108, 12.013], [9.17, 1.313, 11.71], [6.466, 12.457, 1.259]], "Sb": [[1.027, 7.049, 8.975], [4.453, 7.966, 4.173], [1.484, 9.171, 0.48], [7.929, 8.157, 10.81], [9.779, 11.972, 0.87], [6.163, 2.178, 7.204], [0.683, 1.23, 4.479], [12.766, 10.887, 8.802], [11.452, 6.745, 6.99], [9.124, 12.881, 8.601], [9.856, 3.051, 8.414], [11.719, 11.891, 4.845], [1.282, 8.848, 6.603], [5.015, 12.645, 9.841], [6.593, 6.546, 7.277], [0.961, 12.751, 12.081], [2.824, 11.287, 2.037], [12.955, 4.643, 2.262], [9.695, 2.512, 1.471], [4.95, 4.398, 2.598]], "Se": [[12.541, 13.087, 10.365], [8.2, 12.912, 2.783], [3.856, 8.634, 6.591], [7.803, 4.749, 5.891], [13.447, 12.819, 3.089], [8.756, 6.315, 12.449], [1.043, 8.901, 11.213], [4.444, 0.121, 7.421], [1.798, 9.319, 3.341], [10.899, 0.592, 0.088], [8.098, 13.616, 6.325], [3.507, 1.624, 11.229], [5.415, 10.36, 1.999], [10.611, 3.14, 10.836], [12.256, 2.701, 3.824], [0.428, 6.361, 6.282], [12.139, 7.484, 9.4], [3.87, 5.503, 4.686], [7.654, 11.86, 12.944], [3.003, 11.159, 8.932], [7.007, 5.834, 2.218], [7.818, 2.58, 13.402], [11.756, 4.197, 7.123], [10.309, 10.664, 7.947], [4.37, 4.029, 8.174], [13.289, 11.264, 0.063], [11.308, 4.212, 0.323], [8.985, 8.799, 1.893], [6.875, 11.103, 8.834], [4.341, 7.498, 10.1], [4.34, 10.767, 12.284], [3.952, 7.361, 0.404], [0.267, 3.273, 9.455], [5.67, 4.657, 11.966], [5.901, 2.336, 3.983], [2.212, 2.187, 2.63], [3.885, 12.694, 4.391], [12.036, 9.287, 4.494], [11.264, 0.972, 7.493], [8.776, 6.783, 8.731], [4.782, 0.411, 0.826], [12.205, 7.832, 0.552], [1.65, 5.113, 12.327], [9.993, 9.634, 11.6], [0.434, 1.508, 13.052], [0.015, 12.018, 6.559], [11.124, 5.928, 3.704], [6.957, 8.406, 5.406], [6.886, 1.765, 9.798]]}}, "run_times": ["a learned potential's quench at 0.5 K/ps in LAMMPS, 4 melts to a run, 4 runs (400 atoms): 6,350 to 7,367 s each on 4 vCPUs (AMD EPYC).", "a learned potential's quench of 6 small cells in LAMMPS (82 atoms): 264 s on 4 vCPUs (AMD EPYC).", "r²SCAN-D3 relaxation, 6 runs (78 to 83 atoms): 270 to 661 s each on 16 vCPUs (AMD EPYC).", "r²SCAN-D3 single point, 6 runs (78 to 83 atoms): 14 to 33 s each on 16 vCPUs (AMD EPYC, Intel Xeon).", "HSE06 single point, 6 runs (78 to 83 atoms): 27 to 56 s each on 16 vCPUs (AMD EPYC, Intel Xeon)."]}